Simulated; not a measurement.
{"formula": "Ba4AcIr3O12", "space_group": "C2/m", "property": "orbital make-up of the electronic states", "method": {"name": "r²SCAN, with Löwdin's projections of the states", "program": "our DFT code", "known_error": "In our tests on 61 crystals, our DFT code and VASP agreed within 0.05 eV on a centre and 1 point on a share nine times in ten, but another choice of orbitals often changes a share by 10 to 60% of itself, and typically moves a centre by 0.1 eV, or by 0.3 for an early metal's d and 0.7 for a metal's p."}, "notes": ["Our DFT code projects the states on free atoms' orbitals, made orthogonal by Löwdin's method, and our own script averages over energy, so counts and shares are approximate.", "A shell's centre is the mean energy of the middle 80% of its filled states, over all its element's atoms, and its marks are the means around their 10% and 90% points. Its count includes its share of the bonds, so a formally empty shell has one too.", "What a shell has below the lowest energy that is counted, as in the 2s bands of N, O and F, is left out, so its count can be short.", "Energies are from the valence-band top, and states are counted down to −12 eV, or −17 for Ba 5p. A shell may have gaps between its marks, so its centre is a mean and needn't be a level. Weight in a distant band can pull a mark far out, and the centre too.", "The shares of the highest filled and the lowest empty state are means over any states that are degenerate with them. Those within 0.3 eV can differ, since a flatter band nearby can outweigh that state.", "The rest of the states lies in shells that aren't named, such as most elements' outer s, or in no orbital, as between the atoms. Most metals' empty p shells aren't projected on, so their neighbours' counts and shares take in part of that weight.", "The empty d shell of Ba is projected on for the shares, and not for the counts.", "The d shells of Ba and Ac are wide enough to take in part of the neighbours' states, so their weight in the filled states can be too high.", "The f shell of Ac is empty in the free atom, so its count is mixed in from other states, and its weight in the filled states depends much on the projection.", "These states are calculated without spin–orbit coupling, which would split Ba 5p and Ir 5d.", "The remaining notes are on the crystal's structure and ground state.", "The magnetic orders were compared without spin–orbit coupling, which is strong on Ir, and can change which is lowest.", "r²SCAN can choose the wrong magnetic order, or give one to a crystal that really has none."], "caution": "The crystal's structure or ground state is in some doubt; see the notes after the results.", "structure": {"cell": {"a": 10.222, "b": 6.006, "c": 10.959, "beta": 110.7}, "sites": [["Ba", "4i", 0.1304, 0, 0.3917], ["Ba", "4i", 0.2667, 0, 0.823], ["Ac", "2a", 0, 0, 0], ["Ir", "2d", 0, 0.5, 0.5], ["Ir", "4i", 0.4346, 0, 0.2541], ["O", "4i", 0.2519, 0, 0.1236], ["O", "4i", 0.3728, 0, 0.6051], ["O", "8j", 0.0064, 0.2636, 0.8371], ["O", "8j", 0.1121, 0.264, 0.6282]], "relaxed_in": "r²SCAN", "starting_structure": "a guess, made by putting other elements into another crystal's structure, and relaxing or resizing it with learned potentials"}, "values": {"filled_shells": {"Ba 5p": {"electrons_per_atom": 5.9, "centre_eV": -12.41, "lower_mark_eV": -12.6, "upper_mark_eV": -11.6}, "Ac 6d": {"electrons_per_atom": 1.2, "centre_eV": -3.51, "lower_mark_eV": -6.3, "upper_mark_eV": -0.9}, "Ac 5f": {"electrons_per_atom": 0.6, "centre_eV": -2.88, "lower_mark_eV": -5.3, "upper_mark_eV": -0.6}, "Ir 5d": {"electrons_per_atom": 6.5, "centre_eV": -4.09, "lower_mark_eV": -6.9, "upper_mark_eV": -0.4}, "O 2p": {"electrons_per_atom": 4.9, "centre_eV": -3.64, "lower_mark_eV": -6.3, "upper_mark_eV": -1.4}}, "shares_within_0.3_eV_of_the_valence_band_top_percent": {"Ir 5d": 50, "O 2p": 43, "Ba 5d": 3, "Ac 6d": 1, "Ac 5f": 1, "the rest": 2}, "shares_within_0.3_eV_of_the_conduction_band_bottom_percent": {"Ir 5d": 53, "O 2p": 40, "Ba 5d": 3, "Ac 6d": 1, "Ac 5f": 1, "the rest": 2}, "shares_of_the_highest_filled_state_percent": {"Ir 5d": 49, "O 2p": 45, "Ba 5d": 3, "Ac 6d": 1, "Ac 5f": 1, "the rest": 2}, "shares_of_the_lowest_empty_state_percent": {"Ir 5d": 53, "O 2p": 37, "Ba 5d": 3, "Ac 6d": 3, "Ac 5f": 1, "the rest": 2}}, "ground_state": {"method": "r²SCAN", "program": "our DFT code", "energy_above_hull_meV_per_atom": 1, "magnetic_order": "antiferromagnetic"}, "notes_on_the_results": {"notes": ["The highest energy at which Ba 5p holds most of the states is −12.04 eV, and the next band begins 4.10 eV above that.", "The remaining notes are on the crystal's structure and ground state.", "Without a U, the gap in r²SCAN of a compound with moments on an open d shell can be several times too narrow."]}, "run_times": {"this_property": ["Our DFT code, r²SCAN single point with density of states, 2 runs (20 atoms, 6×6×6 k-mesh, 11×11×11 k-mesh for the density of states, spin-polarised): 12 to 13 min each on 16 vCPUs (Intel Xeon).", "Of these, the runs added for the analysis of the shells (methods run: r²SCAN) used 3.5 vCPU-hours.", "Of these, the runs added for the analysis of the band edges (methods run: r²SCAN) used 3.2 vCPU-hours.", "A calculation may also rest on runs that weren't added for it."]}}